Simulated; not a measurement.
{"material": "Pnma SrIn₂O₄(001) on Pnma CaSc₂O₄(001)", "family": "junctions of semiconductors and insulators", "design": {"substrate": "CaSc2O4", "film": "SrIn2O4", "fit": 1}, "method": "One abrupt interface between two stoichiometric slabs in vacuum, at 0 K, with the film strained to the substrate. Indices are on the axes of each space group's standard setting. Each crystal was relaxed beforehand in r²SCAN+rVV10 in VASP. The learned potential PET-MAD ranked its faces and endings, and with D3 chose the arrangement, and but for magnetic metals and some other magnets set the film's thinning and inner displacements and each slab's far face, which DFT holds as they are. r²SCAN+rVV10 in our DFT code (PAW, 480 eV, dipole correction) relaxed up to 6 Å on each side of the interface, and the same atoms of each slab alone, for up to three pairs of endings. The values are those of the pair with the highest work of separation less the cost of its two cuts, which is the potential's less what the bare slabs gain in DFT. Band edges are those of the unstrained bulk crystals in HSE06, plus any spin–orbit shift from r²SCAN in VASP, lined up by the atoms' potentials in each slab's middle, and followed to the interface along any field there.", "check_against_measurements": {"summary": "The valence offsets were compared with published measurements on 103 pairs, whatever face was measured, and the conduction offsets on 40, many of them derived from measured gaps. They were 0.91 and 0.93 eV off (root mean square). Half of the valence offsets were within 0.38 eV, but 19 missed by over 1 eV, and the worst by 3.9 eV. Sorted afterwards, those with a face that is said to be made neutral by a partly filled plane, or with a warning of a field, did no better than predicting no change, and those with a gap of over 6 eV were about 1.2 eV off. The work and the dipole are unchecked. About a fifth of the library was added after this comparison: most of its magnets, ordered alloys and semimetals, every crystal of over 24 atoms, and those with Pr, Nd or a noble gas.", "properties": {"valence offset": {"bar": "missed, with a mean error in a change of 0.92 eV, against a bar of 0.35 and 1.76 for predicting no change", "least_change_taken_as_resolved": "0.95 eV"}, "conduction offset": {"bar": "missed, with a mean error in a change of 0.70 eV, against a bar of 0.35 and 1.42 for predicting no change", "least_change_taken_as_resolved": "0.95 eV"}}}, "warnings": ["Only those faces of CaSc₂O₄ that have small cells were tried, so it may have one of lower energy.", "Only those faces of SrIn₂O₄ that have small cells were tried, so it may have one of lower energy.", "Nothing tests how far the two crystals would react in time, or whether this interface could be grown. Other faces, endings or oxygen contents can give very different values."], "substrate": {"formula": "CaSc2O4", "space_group": "Pnma", "lattice_lengths_A": [9.422, 3.139, 11.103], "face": "(001)", "cells_in_the_ending": 1, "outer_planes_before_relaxing": "O, CaO at 0.6 Å, Sc₂ at 1.2 Å, O at 1.6 Å", "on_the_relaxed_bare_face": "each element's outermost atom lies at a depth of 0.0 Å for O, 0.8 Å for Ca and 0.9 Å for Sc", "hse06_gap_eV": 5.2, "r2scan_rvv10_gap_without_spin_orbit_coupling_eV": 3.99, "spin_orbit_coupling_included": false, "bare_ionisation_energy_eV": 6.78, "bare_electron_affinity_eV": 1.58}, "film": {"formula": "SrIn2O4", "space_group": "Pnma", "lattice_lengths_A": [9.829, 3.275, 11.516], "face": "(001)", "cells_in_the_ending": 1, "outer_planes_before_relaxing": "O, SrO at 0.7 Å, In₂ at 1.3 Å, O at 1.6 Å", "on_the_relaxed_bare_face": "each element's outermost atom lies at a depth of 0.0 Å for O, 0.8 Å for Sr and 1.0 Å for In", "note": "The lattice lengths are the unstrained crystal's, and the bare levels the strained film's.", "hse06_gap_eV": 3.49, "r2scan_rvv10_gap_without_spin_orbit_coupling_eV": 2.58, "spin_orbit_coupling_included": true, "bare_ionisation_energy_eV": 7.11, "bare_electron_affinity_eV": 3.63}, "fit": "1 cell of SrIn₂O₄(001) on 1 of CaSc₂O₄(001), with [010] along [010], in 29.6 Å² and 112 atoms; the film is strained by −4.1% and −4.2% in the plane and +3.5% along its normal", "values": {"valence_offset_eV": -0.24, "conduction_offset_eV": -1.95, "work_of_separation_J_per_m2": 2.92, "shortest_distance_across_A": 2.11, "interface_dipole_eV": 0.1, "alignment": "staggered (type II), with the lower conduction edge in SrIn₂O₄ and the higher valence edge in CaSc₂O₄"}, "standard_errors": {}, "definitions": {"valence_offset_eV": "The film's valence edge less the substrate's.", "conduction_offset_eV": "The film's conduction edge less the substrate's.", "work_of_separation_J_per_m2": "The energy to part the interface into two relaxed slabs, with the film still strained.", "shortest_distance_across_A": "The shortest distance between an atom of the substrate and one of the film.", "interface_dipole_eV": "How far joining raises the film's levels against the substrate's, from where a common vacuum level puts them."}, "search": ["the learned potential PET-MAD, with D3's dispersion, relaxed 32 placings, and has a work of separation of 3.05 J/m² for this one", "CaSc₂O₄ ends, before relaxing and in one cell of its face, in O, CaO at 0.6 Å, Sc₂ at 1.2 Å, O at 1.6 Å", "SrIn₂O₄ ends, before relaxing and in one cell of its face, in O, SrO at 0.7 Å, In₂ at 1.3 Å, O at 1.6 Å"], "other_endings": [], "bonding": "shortest distance across 2.11 Å (O–Sc, the film's atom first); contacts within 1.17 times their covalent radii and 0.7 Å of both atoms' shortest: O–Sc 3.4 per nm² at 2.11 Å, In–O 3.4 per nm² at 2.20 Å, O–Ca 10.1 per nm² at 2.50–2.67 Å, Sr–O 10.1 per nm² at 2.63–2.66 Å", "structure": {"cell_A": [[3.139, 0.0, 0.0], [0.0, 9.422, 0.0], [0.0, 0.0, 60.48]], "symbols": "O O Ca Sc Sc O O O O Sc Sc Ca O O O O Ca Sc Sc O O O O Sc Sc Ca O O O O Ca Sc Sc O O O O Sc Sc Ca O O O O Ca Sc Sc O O O O Sc Sc Ca O O O O Sr In In O O O O In In Sr O O O O Sr In In O O O O In In Sr O O O O Sr In In O O O O In In Sr O O O O Sr In In O O O O In In Sr O O", "substrate_atoms": 56, "positions_from_the_learned_potential_A": [[2.36, 0.22, 7.81], [0.79, 6.76, 8.39], [2.36, 2.31, 8.57], [2.36, 5.64, 8.87], [0.79, 8.82, 8.72], [0.79, 4.05, 8.92], [0.79, 1.34, 9.92], [2.36, 8.34, 10.34], [2.36, 5.46, 10.86], [2.36, 0.75, 11.26], [0.79, 4.04, 11.27], [0.78, 7.19, 11.66], [2.36, 2.82, 11.95], [0.79, 0.24, 12.47], [0.78, 4.91, 13.16], [2.35, 7.46, 13.65], [0.78, 2.41, 13.86], [0.78, 8.75, 14.32], [2.35, 5.46, 14.37], [2.35, 0.75, 14.72], [2.35, 3.54, 15.3], [0.78, 5.88, 15.82], [0.78, 8.67, 16.41], [0.78, 3.96, 16.75], [2.35, 0.67, 16.81], [2.35, 7.01, 17.26], [0.78, 1.96, 17.48], [2.35, 4.51, 17.96], [2.35, 9.23, 18.71], [0.78, 6.67, 19.2], [2.35, 2.3, 19.41], [2.35, 5.38, 19.87], [0.78, 8.67, 19.92], [0.78, 3.96, 20.27], [0.78, 1.17, 20.85], [2.35, 8.25, 21.37], [2.35, 5.47, 21.96], [2.35, 0.75, 22.3], [0.78, 4.04, 22.36], [0.78, 7.12, 22.81], [2.35, 2.75, 23.03], [0.78, 0.2, 23.51], [0.78, 4.92, 24.24], [2.35, 7.46, 24.73], [0.78, 2.4, 24.97], [0.79, 8.74, 25.41], [2.35, 5.47, 25.45], [2.35, 0.74, 25.79], [2.35, 3.56, 26.37], [0.79, 5.89, 26.9], [0.78, 8.65, 27.49], [0.78, 3.98, 27.82], [2.36, 0.66, 27.87], [2.35, 7.01, 28.35], [0.78, 1.96, 28.45], [2.35, 4.52, 29.04], [2.36, 4.89, 52.67], [0.78, 2.02, 52.19], [2.35, 7.05, 51.9], [2.35, 0.96, 51.41], [0.79, 4.04, 51.64], [0.78, 8.82, 51.29], [0.78, 6.09, 50.33], [2.35, 3.56, 50.02], [2.35, 0.75, 49.3], [2.35, 5.46, 48.96], [0.78, 8.73, 48.93], [0.78, 2.47, 48.37], [2.35, 7.49, 48.19], [0.78, 4.91, 47.61], [0.78, 0.2, 46.87], [2.35, 2.77, 46.29], [0.78, 7.15, 46.13], [0.78, 4.04, 45.58], [2.35, 0.77, 45.53], [2.35, 5.49, 45.15], [2.35, 8.26, 44.5], [0.78, 1.2, 44.04], [0.78, 3.96, 43.39], [0.78, 8.68, 43.01], [2.35, 5.41, 42.97], [2.35, 2.31, 42.41], [0.78, 6.69, 42.25], [2.35, 9.25, 41.67], [2.35, 4.54, 40.91], [0.78, 1.98, 40.33], [2.35, 7.02, 40.17], [2.35, 0.7, 39.62], [0.78, 3.97, 39.57], [0.78, 8.68, 39.19], [0.78, 5.91, 38.54], [2.35, 3.55, 38.08], [2.35, 0.78, 37.44], [2.35, 5.48, 37.05], [0.78, 8.76, 37.0], [0.78, 2.44, 36.45], [2.35, 7.48, 36.29], [0.78, 4.91, 35.71], [0.78, 0.19, 34.95], [2.35, 2.76, 34.36], [0.78, 7.15, 34.24], [0.78, 4.05, 33.67], [2.35, 0.76, 33.62], [2.35, 5.5, 33.23], [2.35, 8.23, 32.59], [0.78, 1.2, 32.14], [0.78, 3.98, 31.49], [0.78, 8.67, 31.12], [2.35, 5.43, 31.06], [2.35, 2.32, 30.55], [0.78, 6.7, 30.27], [2.36, 9.25, 29.8]], "relaxed_positions_A": [[2.36, 0.22, 7.81], [0.79, 6.76, 8.39], [2.36, 2.31, 8.57], [2.36, 5.64, 8.87], [0.79, 8.82, 8.72], [0.79, 4.05, 8.92], [0.79, 1.34, 9.92], [2.36, 8.34, 10.34], [2.36, 5.46, 10.86], [2.36, 0.75, 11.26], [0.79, 4.04, 11.27], [0.78, 7.19, 11.66], [2.36, 2.82, 11.95], [0.79, 0.24, 12.47], [0.78, 4.91, 13.16], [2.35, 7.46, 13.65], [0.78, 2.41, 13.86], [0.78, 8.75, 14.32], [2.35, 5.46, 14.37], [2.35, 0.75, 14.72], [2.35, 3.54, 15.3], [0.78, 5.88, 15.82], [0.78, 8.67, 16.41], [0.78, 3.96, 16.75], [2.35, 0.67, 16.81], [2.35, 7.01, 17.26], [0.78, 1.96, 17.48], [2.35, 4.51, 17.96], [2.35, 9.23, 18.71], [0.78, 6.67, 19.2], [2.35, 2.3, 19.41], [2.35, 5.38, 19.87], [0.78, 8.67, 19.92], [0.78, 3.96, 20.27], [0.78, 1.17, 20.85], [2.35, 8.25, 21.37], [2.35, 5.47, 21.96], [2.35, 0.75, 22.3], [0.78, 4.04, 22.36], [0.78, 7.12, 22.81], [2.35, 2.75, 23.03], [0.78, 0.2, 23.51], [0.78, 4.92, 24.25], [2.35, 7.46, 24.74], [0.78, 2.4, 24.96], [0.78, 8.75, 25.41], [2.35, 5.47, 25.46], [2.35, 0.74, 25.8], [2.35, 3.56, 26.38], [0.78, 5.88, 26.91], [0.78, 8.65, 27.49], [0.78, 3.97, 27.82], [2.35, 0.65, 27.87], [2.35, 7.01, 28.35], [0.78, 1.95, 28.46], [2.35, 4.51, 29.05], [2.36, 4.9, 52.68], [0.78, 2.02, 52.2], [2.35, 7.06, 51.91], [2.35, 0.97, 51.42], [0.79, 4.05, 51.64], [0.78, 8.83, 51.3], [0.78, 6.09, 50.34], [2.36, 3.57, 50.02], [2.35, 0.76, 49.31], [2.36, 5.47, 48.96], [0.78, 8.73, 48.94], [0.79, 2.47, 48.38], [2.35, 7.49, 48.2], [0.79, 4.92, 47.61], [0.78, 0.21, 46.88], [2.35, 2.77, 46.3], [0.78, 7.16, 46.14], [0.78, 4.05, 45.58], [2.35, 0.78, 45.53], [2.35, 5.5, 45.15], [2.35, 8.27, 44.51], [0.78, 1.2, 44.05], [0.78, 3.97, 43.4], [0.78, 8.69, 43.02], [2.35, 5.42, 42.97], [2.35, 2.32, 42.42], [0.78, 6.7, 42.26], [2.35, 9.26, 41.68], [2.35, 4.55, 40.92], [0.78, 1.99, 40.34], [2.35, 7.03, 40.18], [2.35, 0.71, 39.62], [0.78, 3.98, 39.58], [0.78, 8.68, 39.19], [0.78, 5.91, 38.55], [2.35, 3.56, 38.09], [2.35, 0.79, 37.44], [2.35, 5.49, 37.06], [0.78, 8.77, 37.01], [0.78, 2.45, 36.46], [2.35, 7.48, 36.3], [0.78, 4.92, 35.72], [0.78, 0.21, 34.97], [2.35, 2.77, 34.39], [0.78, 7.15, 34.24], [0.78, 4.05, 33.67], [2.35, 0.77, 33.63], [2.35, 5.51, 33.23], [2.35, 8.24, 32.6], [0.78, 1.2, 32.16], [0.78, 3.97, 31.51], [0.78, 8.67, 31.13], [2.35, 5.42, 31.06], [2.35, 2.31, 30.55], [0.78, 6.7, 30.28], [2.35, 9.25, 29.81]], "largest_force_eV_per_A": 0.005}, "run_times": ["structure search with the learned potential PET-MAD and D3 (112 atoms): 214 s on 16 vCPUs (Intel Xeon).", "r²SCAN+rVV10 potentials and edges of a bulk crystal in our DFT code, 2 runs (28 atoms): 10 to 17 s each on 16 vCPUs (AMD EPYC, Intel Xeon).", "HSE06 band edges of a bulk crystal in our DFT code, 2 runs (28 atoms): 8 to 17 s each on 60 vCPUs (AMD EPYC).", "r²SCAN+rVV10 relaxation of a slab in our DFT code, 3 runs (56 to 112 atoms): 41 to 323 s each on 16 vCPUs (AMD EPYC, Intel Xeon).", "r²SCAN+rVV10 single point of a slab in our DFT code, 3 runs (56 to 112 atoms): 29 to 126 s each on 16 vCPUs (Intel Xeon)."]}